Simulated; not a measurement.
{"formula": "Pa8HfS17", "space_group": "C2/m", "property": "plasma frequency and Fermi velocity", "method": {"name": "r²SCAN", "program": "The DFT code and BoltzTraP2 26.3.1", "known_error": "In our tests on 28 metals, its plasma frequencies missed the measured ones by 13% in the median and were mostly too high, most of all in the magnets Fe and FeSn, at 1.7 and 2.6 times the measured."}, "notes": ["BoltzTraP2 interpolated the bands from 277 irreducible k-points. The sums over the Fermi surface are at 300 K, without spin–orbit coupling. The plasma frequency is Drude's, unscreened. All electrons are taken to have one mean free path λ, which isn't calculated. Correlations that make electrons heavier are left out.", "In reality an actinide's 5f bands are much changed by spin–orbit coupling and by correlation, which are left out, so these figures are only a rough guide wherever those bands reach the Fermi level.", "These are the figures of the magnetic order that is given, and can change much with that order.", "The remaining notes are on the crystal's structure and ground state.", "Few compounds of Pa have been made, so a missing competing phase is likelier than usual.", "A partly filled 5f shell has several states in r²SCAN, and a calculation can end in one that is up to 0.1 eV per atom above the lowest, with another gap and another ranking of the magnetic orders.", "r²SCAN puts the filled 5f levels of protactinium too high and the empty ones too low, which can close a gap, and then makes its magnetic order unreliable.", "r²SCAN can give a metal moments that are too large, or that the real one lacks, and can choose the wrong order."], "caution": "The crystal's structure or ground state is in some doubt; see the notes after the results.", "values": {"plasma_frequency_eV": 0.63, "rms_fermi_velocity_1e5_m_per_s": 0.85, "resistivity_times_mean_free_path_1e-16_ohm_m2": 111, "lowest_plasma_frequency_eV": 0.54, "highest_plasma_frequency_eV": 0.76, "resistivity_times_mean_free_path_along_best_axis_1e-16_ohm_m2": 77.2, "resistivity_times_mean_free_path_along_worst_axis_1e-16_ohm_m2": 156, "spin_polarisation_of_current_percent": 100}, "structure": {"cell": {"a": 13.381, "b": 8.571, "c": 10.563, "beta": 101.37}, "sites": [["Pa", "4i", 0.2035, 0, 0.4618], ["Pa", "4i", 0.3204, 0, 0.9846], ["Pa", "8j", 0.0596, 0.2447, 0.6989], ["Hf", "2a", 0, 0, 0], ["S", "2c", 0, 0, 0.5], ["S", "4i", 0.0611, 0, 0.2341], ["S", "4i", 0.2117, 0, 0.7247], ["S", "4i", 0.3028, 0, 0.2479], ["S", "4i", 0.4803, 0, 0.8334], ["S", "8j", 0.1272, 0.3048, 0.4652], ["S", "8j", 0.1345, 0.1925, 0.9691]], "relaxed_in": "r²SCAN", "starting_structure": "a guess, made by putting other elements into another crystal's structure, and relaxing or resizing it with learned potentials"}, "ground_state": {"method": "r²SCAN", "program": "dft", "energy_above_hull_meV_per_atom": 0, "magnetic_order": "ferromagnetic"}, "notes_on_the_results": {"notes": ["The plasma frequency is 0.76 eV along b, 0.58 normal to the ab plane and 0.54 along a, with a root mean square of 0.63.", "The resistivity times λ is 77.2 × 10⁻¹⁶ Ω m² along b, 130 at 3° from the normal to the ab plane and 156 at 3° from a, with a harmonic mean of 111.", "The mean plasma frequency is 0.63 eV for the majority spin and 0.00 eV for the minority spin, which add in squares. In these sums the two spins have 0.49 and 0.00 states per eV and atom. With one relaxation time, the current's spin polarisation is 100%, in favour of the majority spin.", "The remaining notes are on the crystal's structure and ground state.", "The ground state's moments on protactinium are the spins alone, without the orbital moments that spin–orbit coupling brings. The real moments on protactinium, and their order, may be quite different, or they may vanish.", "Spin–orbit coupling takes the ground state's density of states at the Fermi level from 0.54 to 0.73 per eV per atom. So large a change may come from a sharp peak, and is then unreliable."]}, "run_times": {"this_property": ["r²SCAN single point with band energies, 5 runs (26 atoms, 192 k-points, spin-polarised): from 1.7 min (bands at 44 k-points) to 9.8 min (bands at 320 k-points) on 16 vCPUs, summing to 32 min.", "BoltzTraP2, band interpolation and Boltzmann transport, 3 runs (26 atoms): from 4 s (23 bands, 277 irreducible k-points) to 5 s (23 bands, 115 irreducible k-points) on 4 vCPUs (AMD EPYC), summing to 14 s.", "Together these used 8.6 vCPU-hours."]}}